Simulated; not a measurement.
{"subject": "Diffusion of Al along the coincidence interface of Cu(111) with Ru(0001)", "series": ["Solutes and the host's own atoms diffusing along the coincidence interface of Cu(111) with Ru(0001), in which the moving element changes", "Diffusion of Al along interfaces of Cu (fcc), in which the liner or cap changes"], "method": "Plane-wave PAW r²SCAN, at a cutoff of 450 eV, with no spin–orbit coupling, zero-point energy, tunnelling or entropy. The periodic cell has 417 sites and one defect, 15.8 Å from its images. Its size is fixed, as are the atoms at its second interface, 14.7 Å away through the Cu and 8.7 Å on the other side. The perfect crystal's cell has 108 sites, and meshes that are about as dense. A learned potential proposed the defect's forms and the hops between them, some of several atoms at once, from 4.5 Å into the Cu, where heights are negative, to 1.0 Å beyond the interface. The guest wasn't tried on the sites of the Ru or inside that, where it may lie lower. An optimiser of ours then relaxed on r²SCAN's forces the forms that might be lowest, and the forms and saddles of the lowest routes, aiming at 0.03 eV/Å, on 2 k-points and with a Gaussian smearing of 0.25 eV. Those runs had no spin. It passed by those of the host's hops that the potential, corrected by the case's DFT results, put about 0.3 eV or more under their route's top. Hops in which atoms pass from site to site in a ring round the cell were left out. Each relaxed hop was traced from end to end, in steps that move no atom by more than about 1 Å, so a short one may have no points but its ends and its top. No frequencies were calculated. Each energy is a single point on 12 k-points, with a search for lower electronic states, extrapolated from a smearing of 0.15 eV. There the program solves a few k-points and interpolates to the rest, and the search's trials take a coarser mesh. The other methods are such single points on r²SCAN's deciding structures, on 12 k-points, scaled to their own volume of Cu: PBEsol (360 eV, lengths × 0.9964) and RPBE (360 eV, lengths × 1.0269). Lengths, charges and moments are r²SCAN's. A route is a chain of hops that carries Al on without end, at least partly along the named direction, and its migration barrier is its highest point over that defect's lowest form. A guest and its vacancy or extra atom travel together, within about half the cell's width, so routes on which they part are left out. Each activation energy counts from the lowest state in its own cell, so where the interface binds the mover it can have a higher one than the crystal and still carry more. An activation energy adds the cost of forming that defect from the lowest state of Al in the same cell, with the host's atoms taken from or given to the perfect crystal.", "known_errors": "In random cases without a gap, a second search, twice as hard and on another potential, changed the easiest direction's value by 0.03 eV on average (2% of the mean value), and by over 0.1 eV in 4 of 32, and the other direction's by 0.02 eV on average (1% of the mean value), and by over 0.1 eV in 3 of 32. In tests, mostly of metals' grain boundaries, a new search in a cell of about twice the area changed the easiest direction's value by 0.15 eV on average (8% of the mean value), and by over 0.1 eV in 7 of 12, and the other direction's by 0.13 eV on average (6% of the mean value), and by over 0.1 eV in 3 of 11. One ordered boundary or interface at 0 K isn't a real one, which is more disordered and has many routes.", "lab_check": "This sort missed its lab check, of activation energies along wires' interfaces. Differences between liners or caps were off by 0.39 eV, or 128% of their measured size. Real liners and caps are often amorphous, and ours are crystals.", "clean_interface": {"method": "r²SCAN", "surface_cells_of_wire_and_partner": [13, 12], "angle_between_their_shortest_lattice_vectors_deg": 16.1, "wire_strain_percent": 0, "partner_principal_strains_percent": [-2.7, -2.7], "wire_thickness_A": 14.7, "partner_thickness_A": 8.7, "wire_atoms_in_a_full_layer": 13, "wire_atoms_added_at_the_interface": 0, "wires_outer_layers": [{"atoms": 13, "spacing_from_the_partners_first_layer_A": 2.29}], "pairs_across_the_interface": {"Cu-Ru": {"shortest_A": 2.47, "within_3.34_A": {"pairs_per_nm2": 58.4, "mean_A": 2.85}}}, "work_of_separation_J_m2": 3.27, "work_of_parting_one_layer_within_the_wire_J_m2": 3.22, "found_by": "learned potentials' searches over translations and the number of the wire's atoms, with the lowest forms relaxed in r²SCAN. The orientation and termination were chosen, and the interface was kept sharp."}, "doubts": ["This cell has three times the area of our usual one for this interface, in which a defect can join its own image, so other movers' values in that one aren't strictly comparable."], "in_the_perfect_crystal": [{"defect": "Al on a site", "searched": {"PET-MAD": {"starts": 5, "forms": 1}, "r²SCAN": {"forms": 1}}, "forms": [{"form": "A", "Al": {"neighbours_A": {"Cu": [2.54, 2.54, 2.54, 2.54, 2.54, 2.54, 2.54, 2.55, 2.55, 2.55, 2.55, 2.55]}, "next_atom_beyond_those_A": 3.58, "Voronoi_volume_A3": 11.7, "from_the_nearest_Cu_site_A": 0.0, "Bader_charge_e": 1.75}, "over_the_lowest_form_eV": {"r²SCAN": 0.0}}], "lowest_form_over_the_lowest_state_of_Al_here_eV": {"r²SCAN": 0.0, "PBEsol": 0.0, "RPBE": 0.0}}, {"defect": "Al in place of Cu, with one Cu vacancy", "searched": {"PET-MAD": {"starts": 20, "forms": 8, "paths": 22}, "r²SCAN": {"forms": 8, "paths": 2, "further_tops_looked_at": 5}}, "forms": [{"form": "A", "Al": {"neighbours_A": {"Cu": [2.51, 2.51, 2.51, 2.51, 2.53, 2.53, 2.57, 2.57, 2.57, 2.57, 2.6]}, "next_atom_beyond_those_A": 3.49, "Voronoi_volume_A3": 12.6, "from_the_nearest_Cu_site_A": 0.07, "Bader_charge_e": 1.7}, "emptiest_Cu_site_before_it_was_emptied": {"neighbours_A": {"Cu": [2.53, 2.53, 2.53, 2.53, 2.53, 2.53, 2.53, 2.53, 2.53, 2.53, 2.53, 2.53]}, "next_atom_beyond_those_A": 3.58, "Voronoi_volume_A3": 11.4}, "nearest_atom_to_that_site_now_A": 2.46, "Al_to_that_A": 2.46, "over_the_lowest_form_eV": {"r²SCAN": 0.0}}, {"form": "B", "Al": {"neighbours_A": {"Cu": [2.54, 2.54, 2.54, 2.54, 2.54, 2.54, 2.54, 2.54, 2.55, 2.55, 2.55, 2.55]}, "next_atom_beyond_those_A": 3.58, "Voronoi_volume_A3": 11.6, "from_the_nearest_Cu_site_A": 0.02, "Bader_charge_e": 1.76}, "emptiest_Cu_site_before_it_was_emptied": {"neighbours_A": {"Cu": [2.53, 2.53, 2.53, 2.53, 2.53, 2.53, 2.53, 2.53, 2.53, 2.53, 2.53, 2.53]}, "next_atom_beyond_those_A": 3.58, "Voronoi_volume_A3": 11.4}, "nearest_atom_to_that_site_now_A": 2.49, "Al_to_that_A": 3.56, "over_the_lowest_form_eV": {"r²SCAN": 0.02}}], "lowest_form_over_the_lowest_state_of_Al_here_eV": {"r²SCAN": 1.13, "PBEsol": 1.2, "RPBE": 0.98}, "main_hops": [{"hop": 1, "between_forms": ["A", "A"], "atoms_that_move_A": [["Al", 2.38]], "Al_at_the_top": {"neighbours_A": {"Cu": [2.35, 2.35, 2.35, 2.35, 2.73, 2.73, 2.73, 2.73]}, "next_atom_beyond_those_A": 3.31, "Voronoi_volume_A3": 14.5, "Bader_charge_e": 1.72}, "top_over_its_two_ends_eV": {"r²SCAN": [0.68, 0.68]}, "top_over_the_lowest_form_eV": {"r²SCAN": 0.68}}, {"hop": 2, "between_forms": ["A", "B"], "atoms_that_move_A": [["Cu", 2.46]], "Cu_at_the_top": {"neighbours_A": {"Cu": [2.33, 2.34, 2.35, 2.35, 2.7, 2.72, 2.74], "Al": [2.7]}, "next_atom_beyond_those_A": 3.3, "Voronoi_volume_A3": 14.4, "Bader_charge_e": 0.02}, "top_over_its_two_ends_eV": {"r²SCAN": [0.76, 0.74]}, "top_over_the_lowest_form_eV": {"r²SCAN": 0.76}}], "lowest_route_in_any_direction": {"hops_in_a_repeat": 7, "repeat_A": 2.53, "highest_hop": 2, "migration_barrier_eV": {"r²SCAN": 0.76, "PBEsol": 0.78, "RPBE": 0.65}}}, {"defect": "Al as an interstitial, or on a site beside an interstitial Cu atom", "not_calculated": "The learned potential put this defect's forms, and any routes that it found, over 1 eV above another's."}], "at_the_interface": [{"defect": "Al on a site", "searched": {"PET-MAD": {"starts": 26, "forms": 10}, "r²SCAN": {"forms": 6}}, "forms": [{"form": "A", "Al": {"height_A": -1.05, "neighbours_A": {"Cu": [2.43, 2.54, 2.55, 2.58, 2.59, 2.59, 2.62, 2.62, 2.63], "Ru": [2.53, 2.72, 2.81]}, "next_atom_beyond_those_A": 3.56, "Voronoi_volume_A3": 12.4, "from_the_nearest_Cu_site_A": 0.07, "Bader_charge_e": 1.81}, "over_the_lowest_form_eV": {"r²SCAN": 0.0}}, {"form": "B", "Al": {"height_A": -1.03, "neighbours_A": {"Cu": [2.5, 2.5, 2.5, 2.6, 2.6, 2.6, 2.61, 2.61, 2.61], "Ru": [2.65, 2.65, 2.65]}, "next_atom_beyond_those_A": 3.67, "Voronoi_volume_A3": 12.2, "from_the_nearest_Cu_site_A": 0.05, "Bader_charge_e": 1.81}, "over_the_lowest_form_eV": {"r²SCAN": 0.03}}, {"form": "C", "Al": {"height_A": -1.09, "neighbours_A": {"Cu": [2.45, 2.47, 2.5, 2.53, 2.56, 2.63, 2.64, 2.65, 2.66], "Ru": [2.47, 2.78, 3.02]}, "next_atom_beyond_those_A": 3.39, "Voronoi_volume_A3": 12.4, "from_the_nearest_Cu_site_A": 0.07, "Bader_charge_e": 1.79}, "over_the_lowest_form_eV": {"r²SCAN": 0.06}}], "lowest_form_over_the_lowest_state_of_Al_here_eV": {"r²SCAN": 0.0, "PBEsol": 0.0, "RPBE": 0.0}}, {"defect": "Al in place of Cu, with one Cu vacancy", "searched": {"PET-MAD": {"starts": 280, "forms": 255, "paths": 310}, "r²SCAN": {"forms": 26, "paths": 14, "further_tops_looked_at": 7}}, "forms": [{"form": "A", "Al": {"height_A": -1.05, "neighbours_A": {"Cu": [2.44, 2.52, 2.53, 2.54, 2.6, 2.62, 2.65, 2.67], "Ru": [2.49, 2.71, 2.92]}, "next_atom_beyond_those_A": 3.39, "Voronoi_volume_A3": 13.5, "from_the_nearest_Cu_site_A": 0.14, "Bader_charge_e": 1.79}, "emptiest_Cu_site_before_it_was_emptied": {"height_A": -1.24, "neighbours_A": {"Cu": [2.44, 2.46, 2.49, 2.51, 2.51, 2.51, 2.53, 2.59, 2.6], "Ru": [2.47]}, "next_atom_beyond_those_A": 3.17, "Voronoi_volume_A3": 12.2}, "nearest_atom_to_that_site_now_A": 2.32, "Al_to_that_A": 2.37, "over_the_lowest_form_eV": {"r²SCAN": 0.0}}, {"form": "B", "Al": {"height_A": -1.07, "neighbours_A": {"Cu": [2.44, 2.45, 2.5, 2.52, 2.57, 2.62, 2.66, 2.71], "Ru": [2.5, 2.65]}, "next_atom_beyond_those_A": 3.14, "Voronoi_volume_A3": 13.2, "from_the_nearest_Cu_site_A": 0.06, "Bader_charge_e": 1.79}, "emptiest_Cu_site_before_it_was_emptied": {"height_A": -1.24, "neighbours_A": {"Cu": [2.44, 2.46, 2.49, 2.51, 2.51, 2.51, 2.53, 2.59, 2.6], "Ru": [2.47]}, "next_atom_beyond_those_A": 3.17, "Voronoi_volume_A3": 12.2}, "nearest_atom_to_that_site_now_A": 2.3, "Al_to_that_A": 2.58, "over_the_lowest_form_eV": {"r²SCAN": 0.04}}, {"form": "C", "Al": {"height_A": -1.08, "neighbours_A": {"Ru": [2.45, 2.85, 2.93], "Cu": [2.46, 2.5, 2.52, 2.55, 2.57, 2.63, 2.64, 2.71]}, "next_atom_beyond_those_A": 3.47, "Voronoi_volume_A3": 13.6, "from_the_nearest_Cu_site_A": 0.29, "Bader_charge_e": 1.75}, "emptiest_Cu_site_before_it_was_emptied": {"height_A": -1.24, "neighbours_A": {"Cu": [2.44, 2.46, 2.49, 2.51, 2.51, 2.51, 2.53, 2.59, 2.6], "Ru": [2.47]}, "next_atom_beyond_those_A": 3.17, "Voronoi_volume_A3": 12.2}, "nearest_atom_to_that_site_now_A": 2.19, "Al_to_that_A": 2.19, "over_the_lowest_form_eV": {"r²SCAN": 0.06}}, {"form": "D", "Al": {"height_A": -1.03, "neighbours_A": {"Cu": [2.47, 2.52, 2.52, 2.53, 2.56, 2.59, 2.69, 2.74], "Ru": [2.54, 2.69, 2.8]}, "next_atom_beyond_those_A": 3.5, "Voronoi_volume_A3": 13.5, "from_the_nearest_Cu_site_A": 0.23, "Bader_charge_e": 1.78}, "emptiest_Cu_site_before_it_was_emptied": {"height_A": -1.1, "neighbours_A": {"Cu": [2.41, 2.49, 2.53, 2.54, 2.57, 2.57, 2.57, 2.58, 2.61], "Ru": [2.56, 2.76, 2.87]}, "next_atom_beyond_those_A": 3.53, "Voronoi_volume_A3": 12.2}, "nearest_atom_to_that_site_now_A": 2.16, "Al_to_that_A": 2.46, "over_the_lowest_form_eV": {"r²SCAN": 0.4}}, {"form": "E", "Al": {"height_A": -1.05, "neighbours_A": {"Cu": [2.42, 2.45, 2.54, 2.55, 2.58, 2.6, 2.61, 2.64, 2.68], "Ru": [2.53, 2.62]}, "next_atom_beyond_those_A": 3.11, "Voronoi_volume_A3": 12.3, "from_the_nearest_Cu_site_A": 0.08, "Bader_charge_e": 1.83}, "emptiest_Cu_site_before_it_was_emptied": {"height_A": -1.12, "neighbours_A": {"Cu": [2.41, 2.44, 2.5, 2.53, 2.55, 2.57, 2.59, 2.6, 2.63], "Ru": [2.56, 2.68]}, "next_atom_beyond_those_A": 3.18, "Voronoi_volume_A3": 12.2}, "nearest_atom_to_that_site_now_A": 2.25, "Al_to_that_A": 4.53, "over_the_lowest_form_eV": {"r²SCAN": 0.44}}, {"form": "F", "Al": {"height_A": -1.06, "neighbours_A": {"Cu": [2.39, 2.53, 2.53, 2.56, 2.59, 2.61, 2.61, 2.65], "Ru": [2.53, 2.68, 2.83]}, "next_atom_beyond_those_A": 3.54, "Voronoi_volume_A3": 13.2, "from_the_nearest_Cu_site_A": 0.08, "Bader_charge_e": 1.78}, "emptiest_Cu_site_before_it_was_emptied": {"height_A": -1.1, "neighbours_A": {"Cu": [2.41, 2.49, 2.53, 2.54, 2.57, 2.57, 2.57, 2.58, 2.61], "Ru": [2.56, 2.76, 2.87]}, "next_atom_beyond_those_A": 3.53, "Voronoi_volume_A3": 12.2}, "nearest_atom_to_that_site_now_A": 2.17, "Al_to_that_A": 2.62, "over_the_lowest_form_eV": {"r²SCAN": 0.44}}, {"form": "G", "Al": {"height_A": -1.06, "neighbours_A": {"Cu": [2.43, 2.44, 2.51, 2.55, 2.61, 2.62, 2.62, 2.65, 2.67], "Ru": [2.53, 2.63]}, "next_atom_beyond_those_A": 3.12, "Voronoi_volume_A3": 12.4, "from_the_nearest_Cu_site_A": 0.12, "Bader_charge_e": 1.82}, "emptiest_Cu_site_before_it_was_emptied": {"height_A": -1.1, "neighbours_A": {"Cu": [2.41, 2.49, 2.53, 2.54, 2.57, 2.57, 2.57, 2.58, 2.61], "Ru": [2.56, 2.76, 2.87]}, "next_atom_beyond_those_A": 3.53, "Voronoi_volume_A3": 12.2}, "nearest_atom_to_that_site_now_A": 2.15, "Al_to_that_A": 5.0, "over_the_lowest_form_eV": {"r²SCAN": 0.47}}], "lowest_form_over_the_lowest_state_of_Al_here_eV": {"r²SCAN": 0.74, "PBEsol": 0.83, "RPBE": 0.72}, "main_hops": [{"hop": 1, "between_forms": ["D", "F"], "atoms_that_move_A": [["Al", 2.51]], "Al_at_the_top": {"height_A": -1.04, "neighbours_A": {"Cu": [2.33, 2.41, 2.45, 2.65, 2.76, 2.95], "Ru": [2.53, 2.64, 2.83]}, "next_atom_beyond_those_A": 3.1, "Voronoi_volume_A3": 14.6, "Bader_charge_e": 1.8}, "top_over_its_two_ends_eV": {"r²SCAN": [0.42, 0.38]}, "top_over_the_lowest_form_eV": {"r²SCAN": 0.82}}, {"hop": 2, "between_forms": ["one that isn't listed", "E"], "atoms_that_move_A": [["Cu", 2.15]], "Cu_at_the_top": {"height_A": -1.06, "neighbours_A": {"Cu": [2.34, 2.38, 2.42], "Ru": [2.46]}, "next_atom_beyond_those_A": 2.73, "Voronoi_volume_A3": 14.9, "Bader_charge_e": 0.09}, "top_over_the_lowest_form_eV": {"r²SCAN": 0.85}}, {"hop": 3, "between_forms": ["one that isn't listed", "one that isn't listed"], "atoms_that_move_A": [["Cu", 2.15]], "Cu_at_the_top": {"height_A": -1.05, "neighbours_A": {"Cu": [2.36, 2.37, 2.41, 2.78, 2.79], "Ru": [2.55, 2.67, 2.74]}, "next_atom_beyond_those_A": 3.09, "Voronoi_volume_A3": 14.9, "Bader_charge_e": 0.09}, "top_over_the_lowest_form_eV": {"r²SCAN": 0.85}}, {"hop": 4, "between_forms": ["E", "G"], "atoms_that_move_A": [["Cu", 1.99]], "Cu_at_the_top": {"height_A": -1.06, "neighbours_A": {"Cu": [2.35, 2.39, 2.44, 2.69, 2.75], "Ru": [2.56, 2.61]}, "next_atom_beyond_those_A": 3.02, "Voronoi_volume_A3": 15.1, "Bader_charge_e": 0.09}, "top_over_its_two_ends_eV": {"r²SCAN": [0.42, 0.39]}, "top_over_the_lowest_form_eV": {"r²SCAN": 0.86}}, {"hop": 5, "between_forms": ["one that isn't listed", "one that isn't listed"], "atoms_that_move_A": [["Cu", 2.29]], "Cu_at_the_top": {"height_A": -1.06, "neighbours_A": {"Cu": [2.34, 2.37, 2.73, 2.79], "Al": [2.44], "Ru": [2.57, 2.69, 2.72]}, "next_atom_beyond_those_A": 3.1, "Voronoi_volume_A3": 14.9, "Bader_charge_e": -0.13}, "top_over_the_lowest_form_eV": {"r²SCAN": 0.87}}], "lowest_route_along_[-101]": {"hops_in_a_repeat": 38, "repeat_A": {"[-101]": 6.32, "[1-21]": 6.57}, "highest_hop": 5, "migration_barrier_eV": {"r²SCAN": 0.87, "PBEsol": 0.88, "RPBE": 0.71}}, "lowest_route_along_[1-21]": {"hops_in_a_repeat": 38, "repeat_A": {"[-101]": 6.32, "[1-21]": 6.57}, "highest_hop": 5, "migration_barrier_eV": {"r²SCAN": 0.87, "PBEsol": 0.88, "RPBE": 0.71}}}, {"defect": "Al as an interstitial, or on a site beside an interstitial Cu atom", "searched": {"PET-MAD": {"starts": 194, "forms": 77, "paths": 619}, "r²SCAN": {"forms": 19, "paths": 8, "further_tops_looked_at": 11}}, "forms": [{"form": "A", "Al": {"height_A": -1.05, "neighbours_A": {"Cu": [2.37, 2.48, 2.49, 2.49, 2.6, 2.6, 2.61, 2.66, 2.68], "Ru": [2.51, 2.7, 2.89]}, "next_atom_beyond_those_A": 3.49, "Voronoi_volume_A3": 12.1, "from_the_nearest_Cu_site_A": 0.12, "Bader_charge_e": 1.84}, "Cu_atom_farthest_off_a_site": {"height_A": -0.86, "neighbours_A": {"Cu": [2.21, 2.21, 2.22, 2.37], "Ru": [2.54, 2.55, 2.56]}, "next_atom_beyond_those_A": 2.76, "Voronoi_volume_A3": 11.5, "from_the_nearest_Cu_site_A": 1.48}, "Al_to_that_A": 5.89, "host_atoms_well_off_their_sites": 1, "over_the_lowest_form_eV": {"r²SCAN": 0.0}}, {"form": "B", "Al": {"height_A": -1.02, "neighbours_A": {"Cu": [2.53, 2.55, 2.55, 2.55, 2.58, 2.59, 2.63, 2.64, 2.68], "Ru": [2.61, 2.66, 2.71]}, "next_atom_beyond_those_A": 3.49, "Voronoi_volume_A3": 12.6, "from_the_nearest_Cu_site_A": 0.24, "Bader_charge_e": 1.82}, "Cu_atom_farthest_off_a_site": {"height_A": -1.01, "neighbours_A": {"Cu": [2.2, 2.2, 2.21]}, "next_atom_beyond_those_A": 2.55, "Voronoi_volume_A3": 11.2, "from_the_nearest_Cu_site_A": 1.16}, "Al_to_that_A": 5.2, "host_atoms_well_off_their_sites": 3, "over_the_lowest_form_eV": {"r²SCAN": 0.04}}, {"form": "C", "Al": {"height_A": -1.04, "neighbours_A": {"Cu": [2.32, 2.43, 2.56, 2.56, 2.59, 2.6, 2.65, 2.71, 2.78], "Ru": [2.49, 2.7, 2.9]}, "next_atom_beyond_those_A": 3.44, "Voronoi_volume_A3": 12.4, "from_the_nearest_Cu_site_A": 0.17, "Bader_charge_e": 1.84}, "Cu_atom_farthest_off_a_site": {"height_A": -1.14, "neighbours_A": {"Cu": [2.2, 2.2, 2.35, 2.38, 2.39, 2.64, 2.66], "Ru": [2.52]}, "next_atom_beyond_those_A": 2.83, "Voronoi_volume_A3": 11.3, "from_the_nearest_Cu_site_A": 1.18}, "Al_to_that_A": 3.54, "host_atoms_well_off_their_sites": 3, "over_the_lowest_form_eV": {"r²SCAN": 0.07}}, {"form": "D", "Al": {"height_A": -0.81, "neighbours_A": {"Cu": [2.25, 2.25, 2.25, 2.42, 2.82, 2.82, 2.83], "Ru": [2.52, 2.52, 2.53]}, "next_atom_beyond_those_A": 3.52, "Voronoi_volume_A3": 11.7, "from_the_nearest_Cu_site_A": 1.51, "Bader_charge_e": 1.98}, "host_atoms_well_off_their_sites": 3, "over_the_lowest_form_eV": {"r²SCAN": 0.14}}, {"form": "E", "Al": {"height_A": -1.1, "neighbours_A": {"Cu": [2.38, 2.45, 2.48, 2.52, 2.52, 2.6, 2.6, 2.69, 2.72], "Ru": [2.46, 2.88, 3.01]}, "next_atom_beyond_those_A": 3.38, "Voronoi_volume_A3": 12.3, "from_the_nearest_Cu_site_A": 0.34, "Bader_charge_e": 1.85}, "Cu_atom_farthest_off_a_site": {"height_A": -1.14, "neighbours_A": {"Cu": [2.2, 2.2, 2.34, 2.38, 2.38, 2.63, 2.66], "Ru": [2.52]}, "next_atom_beyond_those_A": 2.83, "Voronoi_volume_A3": 11.3, "from_the_nearest_Cu_site_A": 1.16}, "Al_to_that_A": 6.95, "host_atoms_well_off_their_sites": 3, "over_the_lowest_form_eV": {"r²SCAN": 0.16}}, {"form": "F", "Al": {"height_A": -0.93, "neighbours_A": {"Cu": [2.22, 2.22, 2.22, 2.6, 2.63, 2.66, 2.71, 2.86, 2.86], "Ru": [2.54, 2.63, 2.65]}, "next_atom_beyond_those_A": 3.63, "Voronoi_volume_A3": 11.4, "from_the_nearest_Cu_site_A": 1.12, "Bader_charge_e": 1.98}, "Cu_atom_farthest_off_a_site": {"height_A": -1.16, "neighbours_A": {"Cu": [2.2, 2.33, 2.37, 2.41, 2.65, 2.67], "Al": [2.22], "Ru": [2.53]}, "next_atom_beyond_those_A": 2.83, "Voronoi_volume_A3": 11.3, "from_the_nearest_Cu_site_A": 1.19}, "Al_to_that_A": 2.22, "host_atoms_well_off_their_sites": 2, "over_the_lowest_form_eV": {"r²SCAN": 0.26}}], "lowest_form_over_the_lowest_state_of_Al_here_eV": {"r²SCAN": 2.06, "PBEsol": 2.12, "RPBE": 1.68}, "main_hops": [{"hop": 1, "between_forms": ["one that isn't listed", "one that isn't listed"], "atoms_that_move_A": [["Cu", 1.51], ["Cu", 1.43], ["Cu", 0.95], ["Cu", 0.9]], "Cu_at_the_top": {"height_A": -1.01, "neighbours_A": {"Cu": [2.21, 2.22, 2.38, 2.38, 2.39], "Ru": [2.61, 2.63, 2.73]}, "next_atom_beyond_those_A": 2.81, "Voronoi_volume_A3": 11.6, "Bader_charge_e": -0.02}, "top_over_the_lowest_form_eV": {"r²SCAN": 0.33}}, {"hop": 2, "between_forms": ["D", "F"], "atoms_that_move_A": [["Al", 1.43], ["Cu", 1.07], ["Cu", 0.99], ["Cu", 0.83]], "Al_at_the_top": {"height_A": -0.96, "neighbours_A": {"Cu": [2.21, 2.24, 2.4, 2.43, 2.46, 2.72], "Ru": [2.5, 2.55]}, "next_atom_beyond_those_A": 2.99, "Voronoi_volume_A3": 11.9, "Bader_charge_e": 1.89}, "top_over_its_two_ends_eV": {"r²SCAN": [0.21, 0.09]}, "top_over_the_lowest_form_eV": {"r²SCAN": 0.35}}, {"hop": 3, "between_forms": ["E", "one that isn't listed"], "atoms_that_move_A": [["Cu", 1.29], ["Cu", 1.26], ["Cu", 1.25], ["Cu", 1.11], ["Cu", 0.96], ["Cu", 0.9]], "Cu_at_the_top": {"height_A": -1.11, "neighbours_A": {"Cu": [2.19, 2.22, 2.28, 2.34, 2.39, 2.68], "Ru": [2.51, 2.72]}, "next_atom_beyond_those_A": 3.01, "Voronoi_volume_A3": 11.5, "Bader_charge_e": -0.02}, "top_over_the_lowest_form_eV": {"r²SCAN": 0.41}}, {"hop": 4, "between_forms": ["F", "E"], "atoms_that_move_A": [["Cu", 1.73], ["Cu", 1.52], ["Cu", 1.26], ["Cu", 1.22], ["Cu", 0.93], ["Cu", 0.9], ["Al", 0.81]], "Al_at_the_top": {"height_A": -0.92, "neighbours_A": {"Cu": [2.23, 2.23, 2.26]}, "next_atom_beyond_those_A": 2.54, "Voronoi_volume_A3": 11.7, "Bader_charge_e": 1.94}, "top_over_its_two_ends_eV": {"r²SCAN": [0.2, 0.29]}, "top_over_the_lowest_form_eV": {"r²SCAN": 0.45}}], "lowest_route_along_[-101]": {"hops_in_a_repeat": 16, "repeat_A": {"[-101]": 2.53, "[1-21]": 8.76}, "highest_hop": 4, "migration_barrier_eV": {"r²SCAN": 0.45, "PBEsol": 0.45, "RPBE": 0.36}}, "lowest_route_along_[1-21]": {"hops_in_a_repeat": 16, "repeat_A": {"[-101]": 2.53, "[1-21]": 8.76}, "highest_hop": 4, "migration_barrier_eV": {"r²SCAN": 0.45, "PBEsol": 0.45, "RPBE": 0.36}}}], "result": {"in the perfect crystal": {"carried_in_r²SCAN_by": "Al in place of Cu, with one Cu vacancy", "activation_energy_eV": {"r²SCAN": 1.88, "PBEsol": 1.98, "RPBE": 1.63}}, "along [-101]": {"carried_in_r²SCAN_by": "Al in place of Cu, with one Cu vacancy", "activation_energy_eV": {"r²SCAN": 1.61, "PBEsol": 1.71, "RPBE": 1.44}}, "along [1-21]": {"carried_in_r²SCAN_by": "Al in place of Cu, with one Cu vacancy", "activation_energy_eV": {"r²SCAN": 1.61, "PBEsol": 1.71, "RPBE": 1.44}}, "segregation_energy_eV_negative_if_bound": {"r²SCAN": -0.37, "PBEsol": -0.34, "RPBE": -0.37}, "easiest_top_over_the_lowest_state_in_the_perfect_crystal_eV": {"r²SCAN": 1.25, "PBEsol": 1.37, "RPBE": 1.07}, "easiest_direction_less_the_perfect_crystal_eV": {"r²SCAN": -0.27, "PBEsol": -0.27, "RPBE": -0.2}, "agreement": "The methods agree on the sign. In r²SCAN, PBEsol and RPBE the activation energy is lower along the interface. They span 0.07 eV, or 26% of the largest.", "with_the_segregation_energy_counted": {"about": "That difference plus the segregation energy is the change in the activation energy of the flux of Al, while it's dilute and in equilibrium with the perfect crystal. A strongly bound one soon fills its sites, and then gains less.", "easiest_direction_less_the_perfect_crystal_eV": {"r²SCAN": -0.64, "PBEsol": -0.61, "RPBE": -0.56}, "agreement": "The methods agree on the sign. In r²SCAN, PBEsol and RPBE that flux has a lower activation energy along the interface. They span 0.08 eV, or 12% of the largest."}, "log10_rates": {"about": "The common logarithm of (kT/h) exp(−E/kT), per second, with that activation energy as E. The prefactor is assumed, and entropies and correlation are left out, so it may be off by a few powers of ten.", "at_100_C": {"easiest direction": {"r²SCAN": -8.9, "PBEsol": -10.2, "RPBE": -6.6, "spread": 3.6}, "perfect crystal": {"r²SCAN": -12.5, "PBEsol": -13.9, "RPBE": -9.1, "spread": 4.8}}, "at_400_C": {"easiest direction": {"r²SCAN": 1.1, "PBEsol": 0.3, "RPBE": 2.4, "spread": 2.1}, "perfect crystal": {"r²SCAN": -0.9, "PBEsol": -1.7, "RPBE": 0.9, "spread": 2.6}}}}, "structures": {"of": "Al in place of Cu, with one Cu vacancy, at the interface, relaxed in r²SCAN", "cell_A": [[-3.7923, 15.3264, 0.0], [-11.3769, -10.9474, 0.0], [0.0, 0.0, 23.3596]], "interface_at_z_A": 11.68, "symbols": "Ru Ru Ru Ru Ru Ru Ru Ru Ru Ru Ru Ru Ru Ru Ru Ru Ru Ru Ru Ru Ru Ru Ru Ru Ru Ru Ru Ru Ru Ru Ru Ru Ru Ru Ru Ru Cu Cu Cu Cu Cu Cu Cu Cu Cu Cu Cu Cu Cu Cu Cu Cu Cu Cu Cu Cu Cu Cu Cu Cu Cu Cu Cu Cu Cu Cu Cu Cu Cu Cu Cu Cu Cu Cu Cu Ru Ru Ru Ru Ru Ru Ru Ru Ru Ru Ru Ru Ru Ru Ru Ru Ru Ru Ru Ru Ru Ru Ru Ru Ru Ru Ru Ru Ru Ru Ru Ru Ru Ru Ru Ru Ru Ru Ru Ru Ru Ru Ru Ru Ru Ru Ru Ru Ru Ru Ru Ru Ru Ru Ru Ru Ru Ru Ru Ru Ru Ru Ru Ru Ru Ru Ru Ru Ru Ru Ru Ru Ru Ru Ru Ru Ru Ru Ru Ru Ru Ru Ru Ru Ru Ru Ru Ru Ru Ru Ru Ru Ru Ru Ru Ru Ru Ru Ru Ru Ru Ru Ru Ru Ru Ru Ru Ru Cu Cu Cu Cu Cu Cu Cu Cu Cu Cu Cu Cu Cu Cu Cu Cu Cu Cu Cu Cu Cu Cu Cu Cu Cu Cu Cu Cu Cu Cu Cu Cu Cu Cu Cu Cu Cu Cu Cu Cu Cu Cu Cu Cu Cu Cu Cu Cu Cu Cu Cu Cu Cu Cu Cu Cu Cu Cu Cu Cu Cu Cu Cu Cu Cu Cu Cu Cu Cu Cu Cu Cu Cu Cu Cu Cu Cu Cu Cu Cu Cu Cu Cu Cu Cu Cu Cu Cu Cu Cu Cu Cu Cu Cu Cu Cu Cu Cu Cu Cu Cu Cu Cu Cu Cu Cu Cu Cu Cu Cu Cu Cu Cu Cu Cu Cu Cu Cu Cu Cu Cu Cu Cu Cu Cu Cu Cu Cu Cu Cu Cu Cu Cu Cu Cu Cu Cu Cu Cu Cu Cu Cu Cu Cu Cu Cu Cu Cu Cu Cu Cu Cu Cu Cu Cu Cu Cu Cu Cu Cu Cu Cu Cu Cu Cu Cu Cu Cu Cu Cu Cu Cu Cu Cu Cu Cu Cu Cu Cu Cu Cu Cu Cu Cu Cu Cu Cu Cu Cu Cu Cu Cu Cu Cu Cu Cu Cu Cu Cu Cu Cu Cu Cu Cu Cu Cu Cu Cu Cu Cu Cu Cu Cu Cu Cu Cu Cu Cu Cu Cu Cu Cu Cu Cu Cu Cu Cu Cu Cu Cu Cu Cu Al", "lowest_form_A": [[-15.15, 4.38, 19.22], [-3.14, 3.22, 19.2], [-2.56, 0.69, 19.21], [-8.22, 4.76, 19.21], [-5.67, 4.04, 19.2], [-5.11, 1.44, 19.2], [-10.78, 5.44, 19.21], [-7.6, 2.21, 19.21], [-6.98, -0.37, 19.22], [-12.61, 3.62, 19.21], [-10.09, 2.89, 19.21], [-9.49, 0.32, 19.22], [-6.3, 6.56, 19.22], [5.71, 5.42, 19.2], [6.29, 2.88, 19.21], [0.62, 6.95, 19.21], [3.18, 6.23, 19.2], [3.74, 3.63, 19.2], [-1.93, 7.63, 19.21], [1.25, 4.4, 19.21], [1.86, 1.82, 19.22], [-3.76, 5.81, 19.21], [-1.25, 5.08, 19.21], [-0.64, 2.51, 19.22], [-12.62, 13.13, 19.22], [-0.62, 11.98, 19.2], [-0.04, 9.44, 19.21], [-5.7, 13.52, 19.21], [-3.14, 12.8, 19.2], [-2.58, 10.2, 19.2], [-8.25, 14.2, 19.21], [-5.07, 10.97, 19.21], [-4.46, 8.39, 19.22], [-10.09, 12.38, 19.21], [-7.57, 11.64, 19.21], [-6.96, 9.08, 19.22], [-2.05, 1.56, 21.5], [-12.31, 1.55, 21.6], [-13.63, 3.63, 21.5], [-8.44, -0.75, 21.44], [-9.72, 1.51, 21.48], [-11.02, 3.68, 21.46], [-5.84, -0.76, 21.48], [-7.1, 1.33, 21.5], [-8.45, 3.56, 21.46], [-3.31, -0.72, 21.46], [-4.51, 1.46, 21.6], [-5.96, 3.51, 21.6], [-7.22, 5.77, 21.48], [6.8, 3.75, 21.5], [-3.46, 3.74, 21.6], [-4.78, 5.82, 21.5], [0.41, 1.44, 21.44], [-0.87, 3.7, 21.48], [-2.17, 5.87, 21.46], [3.01, 1.43, 21.48], [1.75, 3.52, 21.5], [0.4, 5.75, 21.46], [5.54, 1.46, 21.46], [4.34, 3.64, 21.6], [2.89, 5.7, 21.6], [1.63, 7.96, 21.48], [0.48, 10.32, 21.5], [-9.78, 10.31, 21.6], [-11.1, 12.38, 21.5], [-5.91, 8.01, 21.44], [-7.19, 10.26, 21.48], [-8.49, 12.44, 21.46], [-3.31, 8.0, 21.48], [-4.57, 10.09, 21.5], [-5.92, 12.32, 21.46], [-0.78, 8.03, 21.46], [-1.98, 10.21, 21.6], [-3.43, 12.26, 21.6], [-4.69, 14.53, 21.48], [-1.04, 1.06, 12.82], [-4.24, 4.38, 12.83], [-3.56, 1.82, 12.83], [-9.22, 5.8, 12.82], [-6.73, 5.05, 12.83], [-6.11, 2.5, 12.83], [-5.45, -0.0, 12.83], [-8.65, 3.21, 12.84], [-8.03, 0.69, 12.82], [-7.38, -1.82, 12.81], [-11.16, 4.0, 12.73], [-10.56, 1.42, 12.83], [-6.32, 6.54, 14.94], [-3.17, 3.26, 14.96], [-2.53, 0.71, 14.94], [-8.22, 4.71, 14.92], [-5.69, 3.98, 14.96], [-5.06, 1.44, 14.96], [-10.75, 5.44, 14.88], [-7.58, 2.16, 14.95], [-6.95, -0.38, 14.94], [-12.64, 3.63, 14.91], [-10.13, 2.89, 14.9], [-9.49, 0.34, 14.95], [-1.06, 1.07, 17.1], [-4.21, 4.36, 17.12], [-3.59, 1.8, 17.12], [-9.28, 5.81, 17.07], [-6.75, 5.09, 17.1], [-6.12, 2.54, 17.12], [-5.48, -0.02, 17.1], [-8.65, 3.27, 17.08], [-8.02, 0.71, 17.1], [-13.69, 4.72, 17.1], [-11.16, 4.0, 17.06], [-10.54, 1.44, 17.1], [7.81, 3.25, 12.81], [4.6, 6.56, 12.83], [5.29, 4.0, 12.83], [-0.38, 8.0, 12.84], [2.11, 7.24, 12.82], [2.74, 4.69, 12.83], [3.4, 2.18, 12.81], [0.19, 5.4, 12.83], [0.82, 2.88, 12.81], [1.48, 0.38, 12.81], [-2.34, 6.21, 12.84], [-1.72, 3.63, 12.83], [2.53, 8.73, 14.94], [5.67, 5.45, 14.96], [6.31, 2.9, 14.94], [0.63, 6.9, 14.92], [3.16, 6.17, 14.96], [3.79, 3.63, 14.96], [-1.9, 7.65, 14.92], [1.26, 4.35, 14.94], [1.9, 1.81, 14.94], [-3.8, 5.82, 14.94], [-1.28, 5.08, 14.92], [-0.64, 2.53, 14.94], [7.79, 3.26, 17.1], [4.64, 6.55, 17.12], [5.26, 3.98, 17.12], [-0.43, 8.0, 17.08], [2.1, 7.28, 17.1], [2.73, 4.73, 17.12], [3.37, 2.16, 17.09], [0.2, 5.46, 17.08], [0.84, 2.9, 17.1], [-4.85, 6.91, 17.1], [-2.32, 6.18, 17.08], [-1.69, 3.63, 17.1], [1.49, 9.81, 12.82], [-1.73, 13.14, 12.82], [-1.04, 10.56, 12.83], [-6.7, 14.57, 12.84], [-4.22, 13.81, 12.83], [-3.59, 11.26, 12.83], [-2.92, 8.76, 12.83], [-6.13, 11.97, 12.84], [-5.5, 9.45, 12.82], [-4.85, 6.94, 12.82], [-8.66, 12.78, 12.84], [-8.05, 10.2, 12.83], [-3.79, 15.3, 14.94], [-0.65, 12.02, 14.95], [-0.0, 9.46, 14.94], [-5.69, 13.47, 14.92], [-3.17, 12.74, 14.97], [-2.54, 10.2, 14.97], [-8.22, 14.22, 14.92], [-5.06, 10.92, 14.94], [-4.43, 8.38, 14.94], [-10.12, 12.38, 14.94], [-7.6, 11.65, 14.92], [-6.96, 9.1, 14.94], [1.47, 9.83, 17.1], [-1.68, 13.12, 17.11], [-1.06, 10.56, 17.11], [-6.75, 14.57, 17.08], [-4.22, 13.85, 17.1], [-3.59, 11.3, 17.12], [-2.96, 8.74, 17.1], [-6.12, 12.03, 17.08], [-5.49, 9.47, 17.1], [-11.17, 13.48, 17.1], [-8.64, 12.75, 17.08], [-8.01, 10.2, 17.1], [-0.84, 0.71, 0.18], [-10.98, 0.74, 0.23], [-12.25, 2.96, 0.24], [-7.17, -1.44, 0.18], [-8.46, 0.71, 0.18], [-9.73, 2.92, 0.2], [-10.95, 5.12, 0.2], [-5.89, 0.72, 0.22], [-7.21, 2.87, 0.24], [-8.43, 5.07, 0.2], [-3.33, 0.71, 0.24], [-4.65, 2.91, 0.28], [-5.92, 5.08, 0.23], [-14.76, 4.38, 2.27], [-9.72, -0.01, 2.27], [-10.99, 2.19, 2.28], [-12.24, 4.4, 2.28], [-7.19, 0.01, 2.26], [-8.47, 2.18, 2.28], [-9.71, 4.38, 2.27], [-4.65, 0.01, 2.28], [-5.93, 2.19, 2.3], [-7.18, 4.37, 2.28], [-2.11, -0.01, 2.27], [-3.38, 2.18, 2.3], [-4.65, 4.39, 2.3], [-10.98, 3.66, 4.34], [-5.93, -0.71, 4.33], [-7.2, 1.47, 4.34], [-8.46, 3.65, 4.34], [-3.39, -0.72, 4.33], [-4.66, 1.47, 4.35], [-5.92, 3.66, 4.35], [-7.18, 5.84, 4.34], [-2.13, 1.46, 4.35], [-12.25, 1.47, 4.36], [-13.5, 3.66, 4.36], [-8.46, -0.72, 4.34], [-9.73, 1.46, 4.35], [-9.73, 2.93, 6.4], [-11.0, 5.12, 6.4], [-5.95, 0.76, 6.4], [-7.19, 2.94, 6.4], [-8.46, 5.12, 6.4], [-3.41, 0.74, 6.4], [-4.67, 2.93, 6.42], [-5.92, 5.13, 6.42], [-0.87, 0.74, 6.42], [-10.99, 0.73, 6.43], [-12.24, 2.93, 6.42], [-7.2, -1.43, 6.41], [-8.47, 0.75, 6.42], [-8.45, 2.24, 8.46], [-9.75, 4.39, 8.43], [-4.73, 0.03, 8.44], [-5.94, 2.23, 8.48], [-7.18, 4.43, 8.46], [-2.17, 0.02, 8.46], [-3.43, 2.19, 8.48], [-4.65, 4.38, 8.49], [-14.77, 4.41, 8.51], [-9.73, 0.03, 8.51], [-10.97, 2.22, 8.5], [-12.25, 4.38, 8.5], [-7.22, 0.04, 8.5], [-7.3, 5.96, 10.55], [-9.6, 1.59, 10.54], [-13.53, 3.61, 10.56], [-6.02, -0.83, 10.53], [-3.56, -0.71, 10.45], [-7.17, 1.55, 10.56], [-4.75, 1.46, 10.58], [-8.47, 3.82, 10.46], [-2.2, 1.5, 10.56], [-5.94, 3.73, 10.58], [-8.47, -0.69, 10.6], [8.01, 2.9, 0.18], [-2.13, 2.93, 0.22], [-3.4, 5.15, 0.23], [1.68, 0.74, 0.18], [0.39, 2.9, 0.18], [-0.88, 5.11, 0.19], [-2.1, 7.31, 0.19], [2.96, 2.91, 0.23], [1.64, 5.06, 0.24], [0.42, 7.26, 0.2], [5.52, 2.9, 0.24], [4.2, 5.1, 0.28], [2.92, 7.28, 0.22], [-5.91, 6.57, 2.27], [-0.86, 2.18, 2.27], [-2.14, 4.38, 2.28], [-3.39, 6.59, 2.27], [1.66, 2.2, 2.27], [0.38, 4.37, 2.27], [-0.86, 6.57, 2.26], [4.2, 2.19, 2.28], [2.92, 4.38, 2.3], [1.67, 6.56, 2.28], [6.74, 2.17, 2.28], [5.46, 4.37, 2.3], [4.19, 6.58, 2.3], [-2.14, 5.85, 4.33], [2.92, 1.48, 4.35], [1.64, 3.66, 4.34], [0.39, 5.85, 4.33], [5.45, 1.46, 4.34], [4.18, 3.66, 4.35], [2.92, 5.85, 4.35], [1.67, 8.04, 4.34], [6.72, 3.64, 4.35], [-3.4, 3.65, 4.35], [-4.66, 5.85, 4.34], [0.4, 1.47, 4.34], [-0.88, 3.65, 4.34], [-0.88, 5.12, 6.38], [-2.15, 7.32, 6.38], [2.89, 2.95, 6.41], [1.65, 5.14, 6.4], [0.4, 7.32, 6.39], [5.43, 2.93, 6.41], [4.18, 5.12, 6.42], [2.94, 7.33, 6.41], [7.97, 2.92, 6.43], [-2.14, 2.91, 6.41], [-3.4, 5.12, 6.4], [1.65, 0.75, 6.42], [0.38, 2.93, 6.42], [0.39, 4.43, 8.46], [-0.89, 6.6, 8.4], [4.11, 2.21, 8.46], [2.9, 4.42, 8.48], [1.68, 6.63, 8.45], [6.66, 2.2, 8.48], [5.41, 4.37, 8.49], [4.2, 6.58, 8.48], [-5.93, 6.59, 8.51], [-0.89, 2.19, 8.5], [-2.13, 4.36, 8.44], [-3.42, 6.57, 8.45], [1.62, 2.23, 8.5], [1.58, 8.17, 10.55], [-3.35, 3.62, 10.57], [-0.75, 3.7, 10.53], [-4.67, 5.78, 10.56], [2.79, 1.38, 10.53], [-2.09, 5.77, 10.42], [5.22, 1.42, 10.47], [1.67, 3.75, 10.56], [4.1, 3.64, 10.58], [0.42, 6.02, 10.45], [6.64, 3.67, 10.57], [2.92, 5.92, 10.58], [0.36, 1.48, 10.6], [1.69, 9.47, 0.18], [-8.45, 9.5, 0.22], [-9.72, 11.72, 0.23], [-4.65, 7.31, 0.18], [-5.93, 9.47, 0.18], [-7.2, 11.68, 0.19], [-8.42, 13.88, 0.19], [-3.36, 9.48, 0.23], [-4.68, 11.63, 0.24], [-5.9, 13.83, 0.19], [-0.8, 9.47, 0.24], [-2.12, 11.67, 0.28], [-3.4, 13.84, 0.23], [-12.23, 13.14, 2.27], [-7.19, 8.75, 2.27], [-8.46, 10.95, 2.28], [-9.71, 13.16, 2.27], [-4.67, 8.77, 2.27], [-5.94, 10.94, 2.27], [-7.18, 13.14, 2.26], [-2.12, 8.76, 2.28], [-3.4, 10.94, 2.3], [-4.65, 13.13, 2.28], [0.42, 8.75, 2.28], [-0.86, 10.94, 2.31], [-2.13, 13.15, 2.3], [-8.46, 12.42, 4.33], [-3.41, 8.04, 4.34], [-4.68, 10.23, 4.34], [-5.93, 12.41, 4.33], [-0.87, 8.04, 4.34], [-2.14, 10.23, 4.36], [-3.4, 12.42, 4.35], [-4.65, 14.6, 4.34], [0.4, 10.22, 4.35], [-9.72, 10.22, 4.35], [-10.98, 12.43, 4.34], [-5.93, 8.03, 4.34], [-7.2, 10.22, 4.34], [-7.2, 11.68, 6.38], [-8.47, 13.89, 6.38], [-3.43, 9.51, 6.41], [-4.67, 11.7, 6.4], [-5.92, 13.88, 6.38], [-0.89, 9.5, 6.41], [-2.14, 11.69, 6.42], [-3.39, 13.89, 6.41], [1.66, 9.51, 6.43], [-8.47, 9.48, 6.41], [-9.72, 11.69, 6.4], [-4.68, 7.32, 6.41], [-5.95, 9.5, 6.42], [-5.93, 10.98, 8.45], [-7.21, 13.16, 8.4], [-2.2, 8.79, 8.44], [-3.42, 10.99, 8.48], [-4.64, 13.19, 8.45], [0.37, 8.79, 8.47], [-0.9, 10.97, 8.5], [-2.12, 13.15, 8.5], [-12.24, 13.18, 8.51], [-7.22, 8.75, 8.5], [-8.45, 10.92, 8.44], [-9.73, 13.14, 8.45], [-4.7, 8.79, 8.5], [-4.77, 14.73, 10.55], [-9.66, 10.17, 10.57], [-7.07, 10.25, 10.53], [-10.98, 12.35, 10.56], [-3.49, 7.93, 10.53], [-8.41, 12.32, 10.43], [-1.02, 8.07, 10.45], [-4.63, 10.29, 10.56], [-2.21, 10.22, 10.57], [-5.91, 12.56, 10.45], [0.34, 10.28, 10.58], [-3.4, 12.49, 10.58], [-5.95, 8.04, 10.6], [-12.14, 1.52, 10.63]], "top_of_the_easiest_route_A": [[-15.15, 4.38, 19.22], [-3.14, 3.22, 19.2], [-2.56, 0.69, 19.21], [-8.22, 4.76, 19.21], [-5.67, 4.04, 19.2], [-5.11, 1.44, 19.2], [-10.78, 5.44, 19.21], [-7.6, 2.21, 19.21], [-6.98, -0.37, 19.22], [-12.61, 3.62, 19.21], [-10.09, 2.89, 19.21], [-9.49, 0.32, 19.22], [-6.3, 6.56, 19.22], [5.71, 5.42, 19.2], [6.29, 2.88, 19.21], [0.62, 6.95, 19.21], [3.18, 6.23, 19.2], [3.74, 3.63, 19.2], [-1.93, 7.63, 19.21], [1.25, 4.4, 19.21], [1.86, 1.82, 19.22], [-3.76, 5.81, 19.21], [-1.25, 5.08, 19.21], [-0.64, 2.51, 19.22], [-12.62, 13.13, 19.22], [-0.62, 11.98, 19.2], [-0.04, 9.44, 19.21], [-5.7, 13.52, 19.21], [-3.14, 12.8, 19.2], [-2.58, 10.2, 19.2], [-8.25, 14.2, 19.21], [-5.07, 10.97, 19.21], [-4.46, 8.39, 19.22], [-10.09, 12.38, 19.21], [-7.57, 11.64, 19.21], [-6.96, 9.08, 19.22], [-2.05, 1.56, 21.5], [-12.31, 1.55, 21.6], [-13.63, 3.63, 21.5], [-8.44, -0.75, 21.44], [-9.72, 1.51, 21.48], [-11.02, 3.68, 21.46], [-5.84, -0.76, 21.48], [-7.1, 1.33, 21.5], [-8.45, 3.56, 21.46], [-3.31, -0.72, 21.46], [-4.51, 1.46, 21.6], [-5.96, 3.51, 21.6], [-7.22, 5.77, 21.48], [6.8, 3.75, 21.5], [-3.46, 3.74, 21.6], [-4.78, 5.82, 21.5], [0.41, 1.44, 21.44], [-0.87, 3.7, 21.48], [-2.17, 5.87, 21.46], [3.01, 1.43, 21.48], [1.75, 3.52, 21.5], [0.4, 5.75, 21.46], [5.54, 1.46, 21.46], [4.34, 3.64, 21.6], [2.89, 5.7, 21.6], [1.63, 7.96, 21.48], [0.48, 10.32, 21.5], [-9.78, 10.31, 21.6], [-11.1, 12.38, 21.5], [-5.91, 8.01, 21.44], [-7.19, 10.26, 21.48], [-8.49, 12.44, 21.46], [-3.31, 8.0, 21.48], [-4.57, 10.09, 21.5], [-5.92, 12.32, 21.46], [-0.78, 8.03, 21.46], [-1.98, 10.21, 21.6], [-3.43, 12.26, 21.6], [-4.69, 14.53, 21.48], [-1.06, 1.12, 12.84], [-4.25, 4.37, 12.83], [-3.58, 1.84, 12.84], [-9.25, 5.84, 12.84], [-6.75, 5.05, 12.83], [-6.14, 2.51, 12.83], [-5.49, 0.02, 12.83], [-8.69, 3.25, 12.83], [-8.05, 0.7, 12.82], [-7.39, -1.82, 12.82], [-11.21, 4.06, 12.81], [-10.58, 1.47, 12.83], [-6.33, 6.55, 14.94], [-3.18, 3.28, 14.97], [-2.54, 0.73, 14.95], [-8.23, 4.73, 14.91], [-5.7, 4.0, 14.95], [-5.07, 1.46, 14.96], [-10.76, 5.47, 14.92], [-7.6, 2.18, 14.93], [-6.97, -0.37, 14.94], [-12.67, 3.64, 14.91], [-10.15, 2.91, 14.92], [-9.51, 0.35, 14.94], [-1.06, 1.07, 17.1], [-4.22, 4.37, 17.12], [-3.6, 1.8, 17.12], [-9.28, 5.82, 17.08], [-6.76, 5.1, 17.1], [-6.13, 2.55, 17.11], [-5.49, -0.02, 17.1], [-8.66, 3.28, 17.07], [-8.02, 0.72, 17.1], [-13.7, 4.73, 17.09], [-11.18, 4.0, 17.07], [-10.54, 1.45, 17.1], [7.81, 3.26, 12.82], [4.6, 6.56, 12.83], [5.28, 4.02, 12.83], [-0.4, 8.04, 12.84], [2.11, 7.25, 12.84], [2.71, 4.7, 12.83], [3.35, 2.21, 12.82], [0.16, 5.46, 12.84], [0.81, 2.91, 12.84], [1.44, 0.39, 12.76], [-2.36, 6.25, 12.82], [-1.73, 3.67, 12.82], [2.52, 8.74, 14.94], [5.67, 5.46, 14.96], [6.31, 2.91, 14.94], [0.62, 6.92, 14.92], [3.15, 6.19, 14.96], [3.78, 3.65, 14.96], [-1.91, 7.66, 14.92], [1.25, 4.37, 14.93], [1.88, 1.82, 14.94], [-3.81, 5.83, 14.94], [-1.29, 5.1, 14.93], [-0.65, 2.55, 14.96], [7.78, 3.26, 17.1], [4.63, 6.55, 17.12], [5.25, 3.99, 17.12], [-0.44, 8.01, 17.08], [2.09, 7.29, 17.1], [2.72, 4.74, 17.11], [3.36, 2.17, 17.09], [0.2, 5.47, 17.08], [0.83, 2.91, 17.1], [-4.85, 6.92, 17.1], [-2.32, 6.2, 17.08], [-1.69, 3.64, 17.1], [1.49, 9.83, 12.82], [-1.72, 13.1, 12.82], [-1.04, 10.58, 12.83], [-6.73, 14.61, 12.85], [-4.24, 13.84, 12.74], [-3.61, 11.28, 12.82], [-2.96, 8.78, 12.83], [-6.16, 12.0, 12.82], [-5.52, 9.46, 12.81], [-4.86, 6.94, 12.81], [-8.68, 12.81, 12.83], [-8.05, 10.22, 12.83], [-3.81, 15.31, 14.93], [-0.66, 12.03, 14.97], [-0.02, 9.48, 14.95], [-5.7, 13.49, 14.9], [-3.19, 12.77, 14.93], [-2.54, 10.22, 14.95], [-8.23, 14.23, 14.92], [-5.08, 10.94, 14.93], [-4.44, 8.38, 14.94], [-10.13, 12.39, 14.95], [-7.61, 11.66, 14.92], [-6.97, 9.11, 14.94], [1.46, 9.83, 17.1], [-1.69, 13.13, 17.11], [-1.07, 10.56, 17.12], [-6.75, 14.57, 17.08], [-4.23, 13.86, 17.09], [-3.6, 11.31, 17.11], [-2.96, 8.74, 17.09], [-6.12, 12.04, 17.07], [-5.49, 9.48, 17.1], [-11.17, 13.49, 17.1], [-8.64, 12.76, 17.08], [-8.01, 10.2, 17.1], [-0.81, 0.67, 0.18], [-10.95, 0.71, 0.22], [-12.22, 2.93, 0.24], [-7.14, -1.48, 0.18], [-8.43, 0.68, 0.18], [-9.7, 2.88, 0.2], [-10.92, 5.08, 0.19], [-5.86, 0.68, 0.23], [-7.18, 2.84, 0.24], [-8.4, 5.04, 0.19], [-3.31, 0.68, 0.24], [-4.62, 2.88, 0.29], [-5.89, 5.05, 0.23], [-14.7, 4.31, 2.26], [-9.66, -0.08, 2.26], [-10.93, 2.13, 2.28], [-12.18, 4.34, 2.27], [-7.14, -0.06, 2.27], [-8.41, 2.11, 2.28], [-9.65, 4.31, 2.26], [-4.59, -0.06, 2.29], [-5.87, 2.12, 2.31], [-7.12, 4.3, 2.28], [-2.06, -0.08, 2.28], [-3.33, 2.11, 2.31], [-4.6, 4.32, 2.31], [-10.9, 3.56, 4.32], [-5.85, -0.81, 4.35], [-7.12, 1.37, 4.35], [-8.37, 3.56, 4.33], [-3.31, -0.83, 4.35], [-4.58, 1.36, 4.37], [-5.84, 3.56, 4.36], [-7.09, 5.75, 4.33], [-2.05, 1.35, 4.36], [-12.16, 1.36, 4.34], [-13.42, 3.56, 4.33], [-8.37, -0.82, 4.34], [-9.64, 1.36, 4.34], [-9.62, 2.8, 6.38], [-10.87, 5.01, 6.37], [-5.84, 0.63, 6.42], [-7.09, 2.82, 6.41], [-8.34, 5.01, 6.37], [-3.29, 0.59, 6.44], [-4.56, 2.8, 6.43], [-5.79, 5.01, 6.41], [-0.76, 0.58, 6.43], [-10.89, 0.59, 6.4], [-12.13, 2.8, 6.4], [-7.09, -1.57, 6.43], [-8.37, 0.61, 6.42], [-8.34, 2.07, 8.47], [-9.57, 4.25, 8.38], [-4.6, -0.13, 8.46], [-5.83, 2.09, 8.49], [-7.03, 4.31, 8.43], [-1.98, -0.19, 8.57], [-3.32, 2.02, 8.5], [-4.51, 4.24, 8.49], [-14.56, 4.2, 8.42], [-9.62, -0.17, 8.5], [-10.84, 2.01, 8.45], [-12.06, 4.23, 8.46], [-7.1, -0.12, 8.51], [-7.13, 5.86, 10.5], [-12.05, 1.23, 10.59], [-9.49, 1.27, 10.55], [-5.9, -0.98, 10.56], [-10.66, 3.39, 10.47], [-3.46, -0.93, 10.46], [-7.06, 1.36, 10.56], [-4.69, 1.29, 10.59], [-8.2, 3.62, 10.44], [-2.28, 1.25, 10.6], [-5.77, 3.62, 10.57], [-8.38, -0.88, 10.6], [8.04, 2.86, 0.18], [-2.1, 2.89, 0.23], [-3.37, 5.11, 0.24], [1.7, 0.71, 0.18], [0.41, 2.87, 0.18], [-0.85, 5.07, 0.2], [-2.07, 7.27, 0.19], [2.98, 2.87, 0.22], [1.67, 5.02, 0.24], [0.44, 7.22, 0.19], [5.55, 2.87, 0.23], [4.23, 5.07, 0.28], [2.96, 7.24, 0.23], [-5.85, 6.5, 2.27], [-0.81, 2.11, 2.27], [-2.08, 4.31, 2.29], [-3.33, 6.52, 2.28], [1.71, 2.13, 2.27], [0.43, 4.3, 2.28], [-0.81, 6.5, 2.26], [4.26, 2.13, 2.27], [2.97, 4.3, 2.3], [1.72, 6.49, 2.28], [6.8, 2.11, 2.27], [5.52, 4.31, 2.3], [4.25, 6.51, 2.31], [-2.05, 5.74, 4.34], [3.01, 1.38, 4.33], [1.72, 3.55, 4.35], [0.47, 5.74, 4.33], [5.54, 1.37, 4.32], [4.26, 3.56, 4.35], [3.0, 5.74, 4.36], [1.75, 7.93, 4.33], [6.8, 3.55, 4.34], [-3.31, 3.55, 4.36], [-4.57, 5.76, 4.35], [0.47, 1.36, 4.35], [-0.8, 3.54, 4.34], [-0.77, 4.96, 6.39], [-2.03, 7.18, 6.39], [3.0, 2.81, 6.41], [1.74, 4.99, 6.41], [0.5, 7.17, 6.38], [5.54, 2.81, 6.4], [4.27, 5.0, 6.42], [3.03, 7.19, 6.41], [8.1, 2.81, 6.41], [-2.04, 2.76, 6.42], [-3.28, 4.98, 6.42], [1.79, 0.62, 6.4], [0.48, 2.77, 6.44], [0.49, 4.18, 8.49], [-0.74, 6.37, 8.41], [4.25, 2.08, 8.44], [3.0, 4.26, 8.5], [1.79, 6.45, 8.43], [6.81, 2.09, 8.43], [5.53, 4.25, 8.48], [4.31, 6.44, 8.49], [-5.77, 6.46, 8.5], [-0.76, 1.93, 8.54], [-2.0, 4.14, 8.48], [-3.24, 6.39, 8.49], [1.74, 2.03, 8.53], [1.69, 7.96, 10.49], [-3.27, 3.45, 10.6], [-0.61, 3.22, 10.59], [-4.51, 5.68, 10.57], [3.0, 1.23, 10.55], [-1.84, 5.45, 10.52], [5.48, 1.29, 10.41], [1.84, 3.49, 10.58], [4.24, 3.48, 10.57], [0.63, 5.68, 10.43], [6.73, 3.54, 10.55], [3.08, 5.79, 10.57], [1.72, 9.43, 0.18], [-8.42, 9.46, 0.23], [-9.69, 11.68, 0.24], [-4.61, 7.28, 0.18], [-5.9, 9.44, 0.18], [-7.17, 11.64, 0.2], [-8.39, 13.84, 0.2], [-3.34, 9.44, 0.22], [-4.65, 11.59, 0.24], [-5.88, 13.8, 0.2], [-0.78, 9.43, 0.23], [-2.09, 11.63, 0.28], [-3.37, 13.81, 0.22], [-12.17, 13.07, 2.27], [-7.13, 8.68, 2.27], [-8.4, 10.88, 2.29], [-9.65, 13.09, 2.28], [-4.61, 8.7, 2.27], [-5.88, 10.87, 2.28], [-7.13, 13.07, 2.27], [-2.06, 8.69, 2.28], [-3.34, 10.87, 2.29], [-4.6, 13.06, 2.28], [0.48, 8.68, 2.27], [-0.8, 10.87, 2.29], [-2.07, 13.08, 2.29], [-8.38, 12.32, 4.34], [-3.31, 7.94, 4.34], [-4.59, 10.12, 4.35], [-5.85, 12.31, 4.34], [-0.78, 7.93, 4.33], [-2.06, 10.12, 4.34], [-3.32, 12.31, 4.34], [-4.57, 14.5, 4.34], [0.48, 10.12, 4.34], [-9.64, 10.12, 4.36], [-10.9, 12.32, 4.35], [-5.84, 7.94, 4.35], [-7.12, 10.11, 4.35], [-7.09, 11.55, 6.4], [-8.36, 13.75, 6.4], [-3.31, 9.38, 6.42], [-4.56, 11.56, 6.4], [-5.82, 13.75, 6.4], [-0.78, 9.36, 6.39], [-2.03, 11.56, 6.4], [-3.26, 13.74, 6.37], [1.76, 9.36, 6.41], [-8.36, 9.36, 6.42], [-9.62, 11.56, 6.42], [-4.54, 7.19, 6.43], [-5.83, 9.38, 6.44], [-5.79, 10.86, 8.49], [-7.07, 13.0, 8.42], [-2.06, 8.61, 8.45], [-3.28, 10.84, 8.49], [-4.47, 13.03, 8.42], [0.47, 8.6, 8.43], [-0.78, 10.78, 8.48], [-1.96, 12.98, 8.47], [-12.12, 13.01, 8.49], [-7.08, 8.62, 8.51], [-8.33, 10.78, 8.46], [-9.59, 12.99, 8.48], [-4.55, 8.65, 8.52], [-4.01, 15.47, 10.62], [-9.57, 10.06, 10.59], [-6.94, 10.09, 10.56], [-10.85, 12.24, 10.57], [-3.31, 7.76, 10.56], [-8.21, 12.15, 10.49], [-0.86, 7.74, 10.43], [-4.49, 10.16, 10.57], [-2.08, 9.99, 10.56], [-5.64, 12.54, 10.47], [0.39, 10.01, 10.55], [-3.2, 12.37, 10.56], [-5.81, 7.93, 10.59], [-13.2, 3.44, 10.61]]}, "run_times": ["search for forms and paths on the learned potential PET-MAD, 8 runs (107 to 417 atoms): 3 to 5,005 s each on 8 vCPUs (AMD EPYC).", "search for forms and paths on the learned potential PET-MAD, 2 runs (416 to 418 atoms): 3,868 to 11,086 s each on 60 vCPUs (AMD EPYC).", "r²SCAN relaxations of forms, paths and saddles in the DFT code, 83 runs (416 to 418 atoms): 182 to 6,554 s each on 32 vCPUs (AMD EPYC, Intel Xeon, Intel Xeon 6975P-C, Intel Xeon Platinum 8488C).", "search for forms and paths on the learned potential PET-MAD, 14 runs (416 to 418 atoms): 3 to 2,609 s each on 32 vCPUs (AMD EPYC, Intel Xeon).", "r²SCAN single point, with a search for lower electronic states, in the DFT code, 27 runs (107 to 418 atoms): 43 to 313 s each on one H100.", "PBEsol stresses of the perfect crystal, for its lattice, in the DFT code (1 atoms): 4 s on 16 vCPUs (AMD EPYC).", "PBEsol single point, with a search for lower electronic states, in the DFT code, 11 runs (416 to 418 atoms): 62 to 87 s each on one H100.", "RPBE stresses of the perfect crystal, for its lattice, in the DFT code (1 atoms): 5 s on 16 vCPUs (AMD EPYC).", "RPBE single point, with a search for lower electronic states, in the DFT code, 11 runs (416 to 418 atoms): 81 to 99 s each on one H100.", "r²SCAN relaxations of forms, paths and saddles in the DFT code, 8 runs (107 to 108 atoms): 97 to 443 s each on 8 vCPUs (AMD EPYC).", "r²SCAN single point, with a search for lower electronic states, in the DFT code, 4 runs (107 to 108 atoms): 30 to 36 s each on one H200.", "PBEsol single point, with a search for lower electronic states, in the DFT code, 5 runs (107 to 108 atoms): 311 to 351 s each on 8 vCPUs (AMD EPYC).", "RPBE single point, with a search for lower electronic states, in the DFT code, 5 runs (107 to 108 atoms): 339 to 349 s each on 8 vCPUs (AMD EPYC).", "r²SCAN single point, with a search for lower electronic states, in the DFT code (108 atoms): 371 s on 16 vCPUs (AMD EPYC)."]}